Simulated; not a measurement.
{"material": "P2₁3 PtAl(100) on I-42d AgInS₂(110)", "family": "metals on semiconductors and insulators", "design": {"substrate": "AgInS2", "film": "PtAl", "fit": 1}, "method": "One abrupt interface between two stoichiometric slabs in vacuum, at 0 K, with the film strained to the substrate. Indices are on the axes of each space group's standard setting. Each crystal was relaxed beforehand in r²SCAN+rVV10 in VASP. The learned potential PET-MAD ranked its faces and endings, and with D3 chose the arrangement, and but for magnetic metals and some other magnets set the film's thinning and inner displacements and each slab's far face, which DFT holds as they are. r²SCAN+rVV10 in our DFT code (PAW, 480 eV, dipole correction) relaxed up to 6 Å on each side of the interface, and the same atoms of each slab alone, for up to three pairs of endings. The values are those of the pair with the highest work of separation less the cost of its two cuts, which is the potential's less what the bare slabs gain in DFT. Band edges are those of the unstrained bulk crystals in HSE06, plus any spin–orbit shift from r²SCAN in VASP, lined up by the atoms' potentials in each slab's middle, and followed to the interface along any field there.", "check_against_measurements": {"summary": "The barriers were compared with published measurements on 249 pairs, whatever face was measured and with a pair's two barriers related by its measured gap, and were 0.45 eV off for electrons and 0.53 for holes (root mean square), with the largest misses on wide gaps. Their differences between two substrates under one metal beat predicting none, though for electrons only narrowly without the gaps of over 5 eV, but those between two metals on one substrate didn't: they were 0.44 eV off against 0.38, though 70% of those measured at 0.2 eV or more had the right sign. The works were compared with those of 62 pairs, mostly from liquid drops on ceramics or glass and then raised by 28% (the median by which the solid metals' calculated surface energies exceed their liquids' measured surface tensions), and were 0.76 J/m² too high on average, most of all on nitrides, SiC and diamond, and their differences were worse than predicting none (1.04 against 0.54 J/m²). The dipole is unchecked. Where two metals' barriers were calculated to differ by 0.65 eV or more, the measured difference was typically a third of that, so a ranking of metals is the calculation's, and may not hold in real contacts. The 25 electron barriers that were calculated at 0.6 eV or less, with 1.5 eV or more for holes, were 0.5 eV too low on average. About a fifth of the library was added after this comparison: most of its magnets, ordered alloys and semimetals, every crystal of over 24 atoms, and those with Pr, Nd or a noble gas. Eleven electron barriers with those metals, seven of them Cr's, were then 0.77 eV off, or 0.43 without Cr on BN, which was 2.2 eV too low. Three more were stopped unfinished.", "properties": {"electron barrier": {"bar": "missed, with an error in a change of substrate of 0.63 eV, against a bar of 0.40 and 1.31 for predicting no change", "least_change_taken_as_resolved": "0.65 eV"}, "hole barrier": {"bar": "missed, with an error in a change of substrate of 0.80 eV, against a bar of 0.40 and 1.71 for predicting no change", "least_change_taken_as_resolved": "0.8 eV"}}, "failed": {"a barrier's change between two metals on one substrate": "an error of 0.44 eV, against a bar of 0.40 and 0.38 for predicting no change", "work of separation": "an error in a change of 1.04 J/m², against a bar of 0.45 and 0.54 for predicting no change"}}, "known_limit": "Against measurements of liquid metals on crystals with a gap, this method's works of separation did worse than predicting no change. They are those of ideal, clean faces, and can be many times the measured ones, above all on diamond, SiC and nitrides. Our DFT code often warns that a k-mesh, which is shifted off Γ, lacks the crystal's symmetry. For 107 bulk crystals with that warning, the HSE06 gaps were within 0.1 eV of VASP's. Its effect on the slabs is untested.", "warnings": ["Nothing tests how far the two crystals would react in time, or whether this interface could be grown. Other faces, endings or oxygen contents can give very different values."], "caution": "Some of these results are doubtful; see the notes after them.", "substrate": {"formula": "AgInS2", "space_group": "I-42d", "lattice_lengths_A": [5.877, 5.877, 11.228], "face": "(110)", "cells_in_the_ending": 1, "outer_planes_before_relaxing": "AgInS₂, AgInS₂ at 2.1 Å", "on_the_relaxed_bare_face": "each element's outermost atom lies at a depth of 0.0 Å for S, 1.0 Å for In and 1.0 Å for Ag", "hse06_gap_eV": 1.45, "r2scan_rvv10_gap_without_spin_orbit_coupling_eV": 0.78, "spin_orbit_coupling_included": true, "bare_ionisation_energy_eV": 6.35, "bare_electron_affinity_eV": 4.9}, "film": {"formula": "PtAl", "space_group": "P2_13", "lattice_lengths_A": [4.869, 4.869, 4.869], "face": "(100)", "cells_in_the_ending": 1, "outer_planes_before_relaxing": "PtAl, PtAl at 0.9 Å, PtAl at 2.4 Å", "on_the_relaxed_bare_face": "each element's outermost atom lies at a depth of 0.0 Å for Al and 0.0 Å for Pt", "note": "The lattice lengths are the unstrained crystal's, and the bare levels the strained film's.", "bare_work_function_eV": 4.46}, "fit": "6 cells of PtAl(100) on 3 of AgInS₂(110), with [011] along [1-11], in 140.0 Å² and 252 atoms; the film is strained by +2.3% and −3.8% in the plane and +1.0% along its normal", "values": {"electron_barrier_eV": 0.32, "hole_barrier_eV": 1.14, "work_of_separation_J_per_m2": 1.3, "shortest_distance_across_A": 2.29, "interface_dipole_eV": -0.75}, "standard_errors": {}, "definitions": {"electron_barrier_eV": "The substrate's conduction edge less the Fermi level.", "hole_barrier_eV": "The Fermi level less the substrate's valence edge.", "work_of_separation_J_per_m2": "The energy to part the interface into two relaxed slabs, with the film still strained.", "shortest_distance_across_A": "The shortest distance between an atom of the substrate and one of the film.", "interface_dipole_eV": "How far joining raises the film's levels against the substrate's, from where a common vacuum level puts them."}, "search": ["the learned potential PET-MAD, with D3's dispersion, relaxed 32 placings, and has a work of separation of 1.48 J/m² for this one", "AgInS₂ ends, before relaxing and in one cell of its face, in AgInS₂, AgInS₂ at 2.1 Å", "PtAl ends, before relaxing and in one cell of its face, in PtAl, PtAl at 0.9 Å, PtAl at 2.4 Å", "PtAl is chiral, and the search may have laid it in either hand"], "other_endings": [], "bonding": "shortest distance across 2.29 Å (Al–S, the film's atom first); contacts within 1.17 times their covalent radii and 0.7 Å of both atoms' shortest: Al–S 4.3 per nm² at 2.29–2.59 Å, Pt–S 2.1 per nm² at 2.42–2.44 Å, Pt–In 2.1 per nm² at 2.62–2.73 Å, Al–Ag 2.9 per nm² at 2.68–2.83 Å, Pt–Ag 5.0 per nm² at 2.77–3.21 Å, Al–In 1.4 per nm² at 2.96–3.00 Å", "structure": {"cell_A": [[6.985, 0.0, 0.0], [0.865, 20.04, 0.0], [0.0, 0.0, 48.0]], "symbols": "S Ag In S S Ag In S S Ag In S S Ag In S S Ag In S S Ag In S S Ag In S S Ag In S S Ag In S S Ag In S S Ag In S S Ag In S S Ag In S S Ag In S S Ag In S S Ag In S S Ag In S S Ag In S S Ag In S S Ag In S S Ag In S S Ag In S S Ag In S S Ag In S S Ag In S S Ag In S S Ag In S S Ag In S S Ag In S S Ag In S S Ag In S S Ag In S S Ag In S Pt Al Al Pt Pt Al Al Pt Pt Al Al Pt Pt Al Al Pt Pt Al Al Pt Pt Al Al Pt Pt Al Al Pt Pt Al Al Pt Pt Al Al Pt Pt Al Al Pt Pt Al Al Pt Pt Al Al Pt Pt Al Al Pt Pt Al Al Pt Pt Al Al Pt Pt Al Al Pt Pt Al Al Pt Pt Al Al Pt Pt Al Al Pt Pt Al Al Pt Pt Al Al Pt Pt Al Al Pt Pt Al Al Pt Pt Al Al Pt Pt Al Al Pt Pt Al Al Pt Pt Al Al Pt Pt Al Al Pt Pt Al Al Pt Pt Al Al Pt", "substrate_atoms": 132, "positions_from_the_learned_potential_A": [[2.33, 0.76, 7.09], [2.69, 2.94, 8.14], [1.3, 19.82, 8.1], [4.9, 4.12, 7.6], [5.76, 0.76, 9.61], [3.2, 0.15, 9.36], [5.97, 3.22, 9.62], [1.25, 4.23, 9.73], [4.82, 4.1, 11.65], [0.89, 20.0, 11.72], [2.47, 3.36, 11.7], [2.4, 0.87, 11.71], [1.37, 4.21, 13.73], [5.96, 3.34, 13.77], [3.49, 0.0, 13.77], [5.83, 0.8, 13.82], [2.34, 0.8, 15.81], [2.47, 3.34, 15.85], [6.98, 0.0, 15.85], [4.86, 4.21, 15.89], [5.88, 0.87, 17.89], [3.49, 0.0, 17.93], [5.96, 3.34, 17.93], [1.32, 4.14, 17.97], [4.81, 4.14, 19.96], [6.98, 0.0, 20.01], [2.47, 3.34, 20.01], [2.39, 0.87, 20.05], [1.37, 4.21, 22.04], [5.96, 3.34, 22.08], [3.49, 0.0, 22.08], [5.83, 0.8, 22.13], [2.32, 0.85, 24.03], [2.82, 3.32, 23.9], [0.89, 19.94, 24.09], [5.11, 4.29, 24.25], [6.21, 0.88, 26.22], [3.86, 0.14, 25.91], [6.56, 3.32, 25.99], [1.8, 4.34, 26.05], [5.51, 3.96, 28.14], [0.31, 0.01, 28.51], [2.82, 3.44, 28.17], [2.64, 0.98, 27.97], [7.27, 7.44, 7.09], [0.65, 9.62, 8.14], [5.38, 6.46, 8.1], [2.86, 10.8, 7.6], [3.72, 7.44, 9.61], [1.16, 6.83, 9.36], [3.93, 9.9, 9.62], [6.2, 10.91, 9.73], [2.78, 10.78, 11.65], [4.97, 6.64, 11.72], [7.42, 10.04, 11.7], [0.36, 7.55, 11.71], [6.31, 10.89, 13.73], [3.92, 10.02, 13.77], [1.45, 6.68, 13.77], [3.79, 7.48, 13.82], [7.28, 7.48, 15.81], [7.42, 10.02, 15.85], [4.94, 6.68, 15.85], [2.82, 10.89, 15.89], [3.84, 7.55, 17.89], [1.45, 6.68, 17.93], [3.92, 10.02, 17.93], [6.26, 10.82, 17.97], [2.77, 10.82, 19.96], [4.94, 6.68, 20.01], [7.42, 10.02, 20.01], [0.35, 7.55, 20.05], [6.31, 10.89, 22.04], [3.92, 10.02, 22.08], [1.45, 6.68, 22.08], [3.79, 7.48, 22.13], [0.35, 7.56, 24.19], [7.16, 10.16, 24.35], [4.97, 6.77, 24.19], [2.65, 10.83, 24.18], [3.93, 7.55, 26.29], [1.26, 6.89, 26.45], [3.71, 10.04, 26.29], [5.98, 10.93, 26.4], [2.09, 10.81, 28.02], [5.42, 6.53, 28.31], [6.99, 9.07, 27.83], [1.82, 6.76, 28.94], [5.23, 14.13, 7.09], [5.6, 16.3, 8.14], [3.34, 13.14, 8.1], [0.82, 17.48, 7.6], [1.68, 14.12, 9.61], [6.1, 13.51, 9.36], [1.89, 16.58, 9.62], [4.16, 17.59, 9.73], [7.73, 17.46, 11.65], [2.93, 13.32, 11.72], [5.38, 16.72, 11.7], [5.31, 14.23, 11.71], [4.27, 17.57, 13.73], [1.88, 16.7, 13.77], [6.4, 13.36, 13.77], [1.75, 14.16, 13.82], [5.24, 14.16, 15.81], [5.38, 16.7, 15.85], [2.9, 13.36, 15.85], [0.78, 17.57, 15.89], [1.8, 14.23, 17.89], [6.4, 13.36, 17.93], [1.88, 16.7, 17.93], [4.22, 17.5, 17.97], [7.72, 17.5, 19.96], [2.9, 13.36, 20.01], [5.38, 16.7, 20.01], [5.29, 14.23, 20.05], [4.27, 17.57, 22.04], [1.88, 16.7, 22.08], [6.4, 13.36, 22.08], [1.75, 14.16, 22.13], [5.22, 14.0, 24.2], [5.02, 16.47, 24.26], [2.84, 13.29, 24.19], [7.42, 17.53, 23.99], [1.69, 14.28, 26.21], [6.27, 13.43, 26.59], [1.49, 16.73, 26.05], [3.74, 17.74, 25.97], [7.03, 17.73, 27.84], [1.43, 13.93, 28.72], [4.45, 17.31, 28.3], [4.95, 14.74, 28.28], [5.68, 18.84, 40.88], [4.48, 16.58, 40.91], [7.31, 17.16, 40.11], [2.77, 18.21, 40.02], [7.43, 19.25, 38.45], [4.97, 18.23, 38.54], [4.91, 0.91, 37.57], [6.66, 16.58, 37.57], [5.67, 18.88, 36.06], [4.48, 16.56, 36.08], [7.34, 17.19, 35.11], [2.82, 18.23, 35.11], [7.44, 19.27, 33.62], [5.0, 18.25, 33.6], [4.9, 0.89, 32.65], [6.71, 16.6, 32.63], [5.75, 18.84, 31.11], [4.46, 16.55, 31.25], [7.59, 17.27, 30.02], [2.98, 18.28, 30.3], [5.39, 12.16, 40.88], [4.2, 9.9, 40.91], [7.02, 10.48, 40.11], [2.48, 11.53, 40.02], [7.14, 12.57, 38.45], [4.68, 11.55, 38.54], [5.49, 14.27, 37.57], [6.38, 9.9, 37.57], [5.38, 12.2, 36.06], [4.19, 9.88, 36.08], [7.05, 10.51, 35.14], [2.52, 11.55, 35.14], [7.13, 12.6, 33.64], [4.68, 11.57, 33.66], [5.48, 14.3, 32.68], [6.33, 9.91, 32.75], [5.32, 12.24, 31.22], [4.14, 9.97, 31.14], [7.06, 10.67, 30.38], [2.48, 11.65, 30.23], [2.04, 15.5, 40.88], [0.85, 13.24, 40.91], [3.67, 13.82, 40.11], [6.12, 14.87, 40.02], [3.8, 15.91, 38.45], [1.33, 14.89, 38.54], [2.14, 17.61, 37.57], [3.03, 13.24, 37.57], [2.04, 15.54, 36.06], [0.84, 13.22, 36.08], [3.7, 13.85, 35.11], [6.16, 14.9, 35.12], [3.78, 15.92, 33.63], [1.35, 14.91, 33.62], [2.13, 17.61, 32.64], [3.0, 13.22, 32.64], [2.07, 15.51, 31.09], [0.76, 13.25, 31.21], [3.78, 13.88, 30.09], [6.24, 15.04, 30.31], [5.1, 5.48, 40.88], [3.91, 3.22, 40.91], [6.73, 3.8, 40.11], [2.19, 4.85, 40.02], [6.86, 5.89, 38.45], [4.39, 4.87, 38.54], [5.2, 7.59, 37.57], [6.09, 3.22, 37.57], [5.1, 5.52, 36.06], [3.9, 3.2, 36.08], [6.76, 3.83, 35.12], [2.25, 4.88, 35.12], [6.87, 5.93, 33.63], [4.4, 4.91, 33.63], [5.19, 7.61, 32.68], [6.07, 3.27, 32.69], [5.13, 5.6, 31.16], [3.89, 3.22, 31.23], [6.77, 3.88, 30.17], [2.2, 4.81, 30.29], [1.75, 8.82, 40.88], [0.56, 6.56, 40.91], [3.38, 7.14, 40.11], [5.83, 8.19, 40.02], [3.51, 9.23, 38.45], [1.04, 8.21, 38.54], [1.85, 10.93, 37.57], [2.74, 6.56, 37.57], [1.75, 8.86, 36.06], [0.55, 6.54, 36.08], [3.41, 7.17, 35.12], [5.87, 8.2, 35.14], [3.51, 9.25, 33.64], [1.06, 8.22, 33.64], [1.83, 10.95, 32.71], [2.71, 6.55, 32.61], [1.74, 8.94, 31.26], [0.52, 6.6, 31.08], [3.58, 7.37, 30.27], [5.91, 8.44, 30.26], [1.46, 2.14, 40.88], [1.14, 19.92, 40.91], [3.1, 0.46, 40.11], [5.54, 1.51, 40.02], [3.22, 2.55, 38.45], [0.76, 1.53, 38.54], [1.56, 4.25, 37.57], [3.32, 19.92, 37.57], [1.46, 2.18, 36.06], [1.13, 19.9, 36.08], [3.13, 0.48, 35.11], [5.6, 1.53, 35.11], [3.22, 2.56, 33.65], [0.77, 1.54, 33.61], [1.53, 4.24, 32.69], [3.34, 19.95, 32.64], [1.46, 2.18, 31.17], [1.16, 19.88, 31.17], [3.31, 0.55, 30.1], [5.63, 1.57, 30.38]], "relaxed_positions_A": [[2.33, 0.76, 7.09], [2.69, 2.94, 8.14], [1.3, 19.82, 8.1], [4.9, 4.12, 7.6], [5.76, 0.76, 9.61], [3.2, 0.15, 9.36], [5.97, 3.22, 9.62], [1.25, 4.23, 9.73], [4.82, 4.1, 11.65], [0.89, 20.0, 11.72], [2.47, 3.36, 11.7], [2.4, 0.87, 11.71], [1.37, 4.21, 13.73], [5.96, 3.34, 13.77], [3.49, 0.0, 13.77], [5.83, 0.8, 13.82], [2.34, 0.8, 15.81], [2.47, 3.34, 15.85], [6.98, 0.0, 15.85], [4.86, 4.21, 15.89], [5.88, 0.87, 17.89], [3.49, 0.0, 17.93], [5.96, 3.34, 17.93], [1.32, 4.14, 17.97], [4.81, 4.14, 19.96], [6.98, 0.0, 20.01], [2.47, 3.34, 20.01], [2.39, 0.87, 20.05], [1.37, 4.21, 22.04], [5.96, 3.34, 22.08], [3.49, 0.0, 22.08], [5.83, 0.8, 22.13], [2.31, 0.84, 24.03], [2.78, 3.32, 23.93], [0.89, 19.93, 24.1], [5.08, 4.27, 24.23], [6.17, 0.87, 26.21], [3.82, 0.15, 25.92], [6.5, 3.31, 26.0], [1.77, 4.26, 26.08], [5.43, 4.0, 28.13], [0.2, 0.08, 28.54], [2.77, 3.36, 28.2], [2.61, 0.88, 28.01], [7.27, 7.44, 7.09], [0.65, 9.62, 8.14], [5.38, 6.46, 8.1], [2.86, 10.8, 7.6], [3.72, 7.44, 9.61], [1.16, 6.83, 9.36], [3.93, 9.9, 9.62], [6.2, 10.91, 9.73], [2.78, 10.78, 11.65], [4.97, 6.64, 11.72], [7.42, 10.04, 11.7], [0.36, 7.55, 11.71], [6.31, 10.89, 13.73], [3.92, 10.02, 13.77], [1.45, 6.68, 13.77], [3.79, 7.48, 13.82], [7.28, 7.48, 15.81], [7.42, 10.02, 15.85], [4.94, 6.68, 15.85], [2.82, 10.89, 15.89], [3.84, 7.55, 17.89], [1.45, 6.68, 17.93], [3.92, 10.02, 17.93], [6.26, 10.82, 17.97], [2.77, 10.82, 19.96], [4.94, 6.68, 20.01], [7.42, 10.02, 20.01], [0.35, 7.55, 20.05], [6.31, 10.89, 22.04], [3.92, 10.02, 22.08], [1.45, 6.68, 22.08], [3.79, 7.48, 22.13], [0.35, 7.54, 24.18], [7.2, 10.15, 24.31], [4.98, 6.75, 24.18], [2.68, 10.82, 24.16], [3.94, 7.55, 26.26], [1.3, 6.84, 26.4], [3.75, 10.06, 26.27], [6.03, 10.91, 26.37], [2.12, 10.84, 27.95], [5.37, 6.57, 28.3], [7.03, 9.12, 27.91], [1.87, 6.71, 28.85], [5.23, 14.13, 7.09], [5.6, 16.3, 8.14], [3.34, 13.14, 8.1], [0.82, 17.48, 7.6], [1.68, 14.12, 9.61], [6.1, 13.51, 9.36], [1.89, 16.58, 9.62], [4.16, 17.59, 9.73], [7.73, 17.46, 11.65], [2.93, 13.32, 11.72], [5.38, 16.72, 11.7], [5.31, 14.23, 11.71], [4.27, 17.57, 13.73], [1.88, 16.7, 13.77], [6.4, 13.36, 13.77], [1.75, 14.16, 13.82], [5.24, 14.16, 15.81], [5.38, 16.7, 15.85], [2.9, 13.36, 15.85], [0.78, 17.57, 15.89], [1.8, 14.23, 17.89], [6.4, 13.36, 17.93], [1.88, 16.7, 17.93], [4.22, 17.5, 17.97], [7.72, 17.5, 19.96], [2.9, 13.36, 20.01], [5.38, 16.7, 20.01], [5.29, 14.23, 20.05], [4.27, 17.57, 22.04], [1.88, 16.7, 22.08], [6.4, 13.36, 22.08], [1.75, 14.16, 22.13], [5.21, 14.01, 24.19], [5.06, 16.49, 24.26], [2.83, 13.28, 24.19], [7.45, 17.51, 24.01], [1.68, 14.25, 26.22], [6.25, 13.43, 26.56], [1.53, 16.71, 26.07], [3.77, 17.72, 26.0], [7.08, 17.73, 27.85], [1.46, 13.96, 28.73], [4.51, 17.29, 28.33], [4.94, 14.7, 28.29], [5.67, 18.85, 40.91], [4.48, 16.58, 40.94], [7.3, 17.17, 40.14], [2.76, 18.21, 40.05], [7.43, 19.25, 38.48], [4.96, 18.24, 38.57], [4.9, 0.91, 37.61], [6.66, 16.59, 37.6], [5.67, 18.88, 36.09], [4.47, 16.56, 36.11], [7.34, 17.19, 35.14], [2.81, 18.24, 35.16], [7.43, 19.28, 33.66], [5.0, 18.27, 33.62], [4.88, 0.91, 32.71], [6.7, 16.61, 32.67], [5.75, 18.85, 31.12], [4.49, 16.55, 31.24], [7.55, 17.26, 30.07], [2.97, 18.26, 30.34], [5.38, 12.17, 40.91], [4.19, 9.9, 40.94], [7.02, 10.49, 40.14], [2.48, 11.53, 40.05], [7.14, 12.57, 38.48], [4.68, 11.56, 38.57], [5.48, 14.28, 37.61], [6.37, 9.91, 37.6], [5.38, 12.2, 36.09], [4.19, 9.88, 36.11], [7.05, 10.51, 35.17], [2.51, 11.56, 35.18], [7.13, 12.62, 33.68], [4.68, 11.58, 33.69], [5.48, 14.3, 32.72], [6.33, 9.91, 32.78], [5.35, 12.25, 31.29], [4.13, 9.99, 31.15], [7.04, 10.68, 30.43], [2.44, 11.63, 30.22], [2.04, 15.51, 40.91], [0.84, 13.24, 40.94], [3.67, 13.83, 40.14], [6.11, 14.87, 40.05], [3.79, 15.91, 38.48], [1.33, 14.9, 38.57], [2.13, 17.62, 37.61], [3.02, 13.25, 37.6], [2.03, 15.54, 36.09], [0.84, 13.22, 36.11], [3.7, 13.86, 35.15], [6.15, 14.91, 35.17], [3.79, 15.95, 33.64], [1.36, 14.93, 33.64], [2.12, 17.62, 32.68], [3.01, 13.24, 32.68], [2.1, 15.51, 31.14], [0.78, 13.24, 31.26], [3.8, 13.85, 30.14], [6.26, 15.0, 30.32], [5.1, 5.49, 40.91], [3.9, 3.22, 40.94], [6.73, 3.81, 40.14], [2.19, 4.85, 40.05], [6.85, 5.89, 38.48], [4.39, 4.88, 38.57], [5.19, 7.59, 37.61], [6.08, 3.23, 37.6], [5.09, 5.52, 36.09], [3.9, 3.2, 36.11], [6.77, 3.84, 35.15], [2.23, 4.89, 35.17], [6.87, 5.94, 33.65], [4.4, 4.92, 33.63], [5.18, 7.62, 32.71], [6.08, 3.29, 32.71], [5.12, 5.62, 31.18], [3.87, 3.22, 31.27], [6.73, 3.89, 30.19], [2.19, 4.81, 30.31], [1.75, 8.83, 40.91], [0.55, 6.56, 40.94], [3.38, 7.15, 40.14], [5.82, 8.19, 40.05], [3.5, 9.23, 38.48], [1.04, 8.22, 38.57], [1.84, 10.93, 37.61], [2.73, 6.57, 37.6], [1.74, 8.86, 36.09], [0.55, 6.54, 36.11], [3.41, 7.17, 35.14], [5.85, 8.2, 35.18], [3.51, 9.26, 33.66], [1.07, 8.23, 33.67], [1.83, 10.97, 32.74], [2.7, 6.55, 32.62], [1.73, 8.95, 31.31], [0.52, 6.63, 31.05], [3.53, 7.42, 30.27], [5.9, 8.42, 30.29], [1.46, 2.15, 40.91], [1.13, 19.92, 40.94], [3.09, 0.47, 40.14], [5.54, 1.51, 40.05], [3.21, 2.55, 38.48], [0.75, 1.54, 38.57], [1.56, 4.25, 37.61], [3.31, 19.93, 37.6], [1.45, 2.18, 36.09], [1.13, 19.9, 36.11], [3.12, 0.49, 35.15], [5.58, 1.53, 35.17], [3.21, 2.57, 33.68], [0.77, 1.56, 33.63], [1.53, 4.24, 32.72], [3.34, 19.94, 32.67], [1.44, 2.19, 31.21], [1.15, 19.89, 31.21], [3.28, 0.59, 30.18], [5.63, 1.57, 30.44]], "largest_force_eV_per_A": 0.024}, "notes_on_the_results": {"warnings": ["The joined cell has rearranged, moving an atom of S in AgInS₂ by 1.8 Å, and another search could end elsewhere."]}, "run_times": ["structure search with the learned potential PET-MAD and D3 (252 atoms): 595 s on 16 vCPUs (AMD EPYC).", "r²SCAN+rVV10 potentials and edges of a bulk crystal in our DFT code (8 atoms): 7 s on 16 vCPUs (AMD EPYC).", "HSE06 band edges of a bulk crystal in our DFT code (8 atoms): 20 s on 16 vCPUs (AMD EPYC).", "r²SCAN+rVV10 relaxation of a slab in our DFT code, 3 runs (120 to 252 atoms): 130 to 940 s each on 16 vCPUs (Intel Xeon).", "r²SCAN+rVV10 single point of a slab in our DFT code (252 atoms): 504 s on 60 vCPUs (Intel Xeon).", "r²SCAN+rVV10 single point of a slab in our DFT code, 2 runs (120 to 132 atoms): 261 to 468 s each on 16 vCPUs (Intel Xeon)."]}